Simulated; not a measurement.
{"material": "P4mm BaTiO₃(100) on P4₂/nmc ZrO₂(001)", "family": "junctions of semiconductors and insulators", "design": {"substrate": "ZrO2 P4_2/nmc", "film": "BaTiO3", "fit": 1}, "method": "One abrupt interface between two stoichiometric slabs in vacuum, at 0 K, with the film strained to the substrate. The bulk runs that line the slabs up are on that build too, but HSE06's edges are from an earlier one, and keep the places that they have there against the middle of r²SCAN+rVV10's gap. Indices are on the axes of each space group's standard setting. Each crystal was relaxed beforehand in r²SCAN+rVV10 in VASP. The learned potential PET-MAD ranked its faces and endings, and with D3 chose the arrangement, and but for magnetic metals and some other magnets set the film's thinning and inner displacements and each slab's far face, which DFT at first holds as they are. On earlier builds of our DFT code (PAW, 480 eV, dipole correction), r²SCAN+rVV10 first relaxed up to 6 Å on each side of the interface, and the same atoms of each slab alone, for up to three pairs of endings. The reported pair is the one that then had the highest work of separation less the cost of its two cuts, which is the potential's less what the bare slabs gain in DFT. Our DFT code's own optimiser moved every atom of the film, in the joined cell and alone, and the substrate's outer layers in the joined cell. The bare substrate stayed as it was. Band edges are those of the unstrained bulk crystals in HSE06, plus any spin–orbit shift, lined up by the atoms' potentials in each slab's middle, and followed to the interface along any field there. The spin–orbit shifts of ZrO₂ and BaTiO₃ are from r²SCAN in VASP.", "check_against_measurements": {"summary": "The valence offsets were compared with published measurements on 103 pairs, whatever face was measured, and the conduction offsets on 40, many of them derived from measured gaps. They were 0.91 and 0.93 eV off (root mean square). Half of the valence offsets were within 0.38 eV, but 19 missed by over 1 eV, and the worst by 3.9 eV. Sorted afterwards, those with a face that is said to be made neutral by a partly filled plane, or with a warning of a field, did no better than predicting no change, and those with a gap of over 6 eV were about 1.2 eV off. The work and the dipole are unchecked. About a fifth of the library was added after this comparison: most of its magnets, ordered alloys and semimetals, every crystal of over 24 atoms, and those with Pr, Nd or a noble gas.", "properties": {"valence offset": {"bar": "missed, with a mean error in a change of 0.92 eV, against a bar of 0.35 and 1.76 for predicting no change", "least_change_taken_as_resolved": "0.95 eV"}, "conduction offset": {"bar": "missed, with a mean error in a change of 0.70 eV, against a bar of 0.35 and 1.42 for predicting no change", "least_change_taken_as_resolved": "0.95 eV"}}}, "warnings": ["Nothing tests how far the two crystals would react in time, or whether this interface could be grown. Other faces, endings or oxygen contents can give very different values."], "caution": "Some of these results are doubtful; see the notes after them.", "substrate": {"formula": "ZrO2", "space_group": "P4_2/nmc", "lattice_lengths_A": [3.596, 3.596, 5.201], "face": "(001)", "cells_in_the_ending": 1, "outer_planes_before_relaxing": "O, Zr at 1.0 Å, O at 2.1 Å, O at 2.6 Å", "on_the_relaxed_bare_face": "each element's outermost atom lies at a depth of 0.0 Å for O and 0.9 Å for Zr", "hse06_gap_eV": 5.69, "r2scan_rvv10_gap_without_spin_orbit_coupling_eV": 4.58, "spin_orbit_coupling_included": true, "bare_ionisation_energy_eV": 8.87, "bare_electron_affinity_eV": 3.18}, "film": {"formula": "BaTiO3", "space_group": "P4mm", "lattice_lengths_A": [3.976, 3.976, 4.038], "face": "(100)", "cells_in_the_ending": 1, "outer_planes_before_relaxing": "TiO₂, BaO at 2.0 Å", "on_the_relaxed_bare_face": "each element's outermost atom lies at a depth of 0.0 Å for O, 0.1 Å for Ti and 1.9 Å for Ba", "note": "The lattice lengths are the unstrained crystal's, and the bare levels the strained film's.", "hse06_gap_eV": 3.28, "r2scan_rvv10_gap_without_spin_orbit_coupling_eV": 2.21, "spin_orbit_coupling_included": true, "bare_ionisation_energy_eV": 7.34, "bare_electron_affinity_eV": 4.06}, "fit": "4 cells of BaTiO₃(100) on 5 of ZrO₂(001), with [001] along [120], in 64.7 Å² and 205 atoms; the film is strained by +1.1% and −0.4% in the plane, and started at +0.6% along its normal", "values": {"valence_offset_eV": 1.04, "conduction_offset_eV": -1.36, "work_of_separation_J_per_m2": 1.54, "shortest_distance_across_A": 1.91, "interface_dipole_eV": -0.49, "alignment": "straddling (type I), with the lower conduction edge in BaTiO₃ and the higher valence edge in BaTiO₃"}, "standard_errors": {}, "definitions": {"valence_offset_eV": "The film's valence edge less the substrate's.", "conduction_offset_eV": "The film's conduction edge less the substrate's.", "work_of_separation_J_per_m2": "The energy to part the interface into two relaxed slabs, with the film still strained.", "shortest_distance_across_A": "The shortest distance between an atom of the substrate and one of the film.", "interface_dipole_eV": "How far joining raises the film's levels against the substrate's, from where a common vacuum level puts them."}, "search": ["the learned potential PET-MAD, with D3's dispersion, relaxed 48 placings of 2 pairs of endings, and has a work of separation of 1.55 J/m² for this one", "ZrO₂ ends, before relaxing and in one cell of its face, in O, Zr at 1.0 Å, O at 2.1 Å, O at 2.6 Å", "BaTiO₃ ends, before relaxing and in one cell of its face, in TiO₂, BaO at 2.0 Å"], "other_endings": ["ranked 1.20 J/m² behind, while the films were nearly rigid, was the pair with BaTiO₃ ending in BaO, TiO₂ at 2.0 Å", "only the first pair of endings had its film freed, so the others' values aren't given"], "bonding": "shortest distance across 1.91 Å (Ti–O, the film's atom first); contacts within 1.17 times their covalent radii and 0.7 Å of both atoms' shortest: Ti–O 6.2 per nm² at 1.91–2.29 Å, O–Zr 4.6 per nm² at 1.99–2.23 Å", "structure": {"cell_A": [[3.596, 7.192, 0.0], [-7.192, 3.596, 0.0], [0.0, 0.0, 50.4]], "symbols": "O Zr O O Zr O O Zr O O Zr O O Zr O O Zr O O Zr O O Zr O O Zr O O Zr O O Zr O O Zr O O Zr O O Zr O O Zr O O Zr O O Zr O O Zr O O Zr O O Zr O O Zr O O Zr O O Zr O O Zr O O Zr O O Zr O O Zr O O Zr O O Zr O O Zr O O Zr O O Zr O O Zr O O Zr O O Zr O Ba O Ti O O Ba O Ti O O Ba O Ti O O Ba O Ti O O Ba O Ti O O Ba O Ti O O Ba O Ti O O Ba O Ti O O Ba O Ti O O Ba O Ti O O Ba O Ti O O Ba O Ti O O Ba O Ti O O Ba O Ti O O Ba O Ti O O Ba O Ti O O Ba O Ti O O Ba O Ti O O Ba O Ti O O Ba O Ti O O", "substrate_atoms": 105, "positions_from_the_learned_potential_A": [[-1.82, 3.6, 6.54], [-1.81, 5.4, 7.48], [-3.61, 5.4, 8.42], [-1.81, 3.6, 9.15], [-3.61, 3.6, 10.12], [-3.6, 5.4, 11.13], [-1.8, 3.6, 11.73], [-1.8, 5.39, 12.74], [-3.6, 5.39, 13.78], [-1.8, 3.6, 14.3], [-3.6, 3.6, 15.34], [-3.6, 5.39, 16.39], [-1.8, 3.6, 16.9], [-1.8, 5.39, 17.95], [-3.6, 5.42, 19.03], [-1.82, 3.61, 19.43], [-3.54, 3.56, 20.53], [-3.83, 5.2, 21.72], [-1.75, 3.54, 21.94], [-1.75, 5.21, 23.32], [-2.7, 3.6, 24.2], [-1.82, 7.2, 6.54], [-1.81, 9.0, 7.48], [-3.61, 9.0, 8.42], [-1.81, 7.2, 9.15], [-3.61, 7.19, 10.12], [-3.6, 8.99, 11.13], [-1.8, 7.19, 11.73], [-1.8, 8.99, 12.74], [-3.6, 8.99, 13.78], [-1.8, 7.19, 14.3], [-3.6, 7.19, 15.34], [-3.6, 8.99, 16.39], [-1.8, 7.19, 16.9], [-1.8, 8.99, 17.95], [-3.59, 9.11, 18.94], [-1.86, 7.23, 19.69], [-3.66, 7.02, 20.7], [-3.81, 8.88, 21.56], [-2.34, 7.07, 22.61], [-2.18, 8.83, 23.53], [-4.12, 9.37, 24.17], [-5.41, 3.6, 6.54], [-5.41, 5.4, 7.48], [-0.02, 1.81, 8.42], [-5.41, 3.6, 9.15], [3.58, 7.19, 10.12], [-0.01, 1.8, 11.13], [-5.4, 3.6, 11.73], [-5.39, 5.39, 12.74], [0.0, 1.8, 13.78], [-5.39, 3.6, 14.3], [0.0, 0.0, 15.34], [0.0, 1.8, 16.39], [-5.39, 3.6, 16.9], [-5.39, 5.39, 17.95], [0.01, 1.92, 18.93], [-5.39, 3.63, 19.6], [-3.6, 10.64, 20.58], [-0.04, 1.71, 21.46], [-5.72, 3.38, 22.47], [-5.7, 5.27, 23.09], [-0.25, 2.02, 24.08], [1.78, 3.6, 6.54], [1.78, 5.4, 7.48], [-0.02, 5.4, 8.42], [1.78, 3.6, 9.15], [-0.02, 3.6, 10.12], [-0.01, 5.4, 11.13], [1.8, 3.6, 11.73], [1.8, 5.39, 12.74], [0.0, 5.39, 13.78], [-5.39, 7.19, 14.3], [0.0, 3.6, 15.34], [0.0, 5.39, 16.39], [-5.39, 7.19, 16.9], [1.8, 5.39, 17.95], [-0.01, 5.46, 18.96], [1.82, 3.66, 19.55], [-0.04, 3.53, 20.51], [-0.2, 5.47, 21.52], [1.63, 3.52, 22.13], [1.55, 5.39, 22.92], [0.03, 5.05, 24.08], [1.78, 7.2, 6.54], [-1.81, 1.8, 7.48], [-3.61, 1.81, 8.42], [1.78, 7.2, 9.15], [-0.02, 7.19, 10.12], [-0.01, 8.99, 11.13], [1.8, 7.19, 11.73], [-1.8, 1.8, 12.74], [-3.6, 1.8, 13.78], [1.8, 7.19, 14.3], [0.0, 7.19, 15.34], [-3.6, 1.8, 16.39], [1.8, 7.19, 16.9], [-1.8, 1.8, 17.95], [-0.01, 8.97, 18.97], [1.82, 7.25, 19.49], [0.06, 7.25, 20.5], [-0.13, 9.01, 21.56], [1.65, 7.24, 22.1], [-2.04, 1.9, 23.14], [-0.22, 8.28, 24.09], [-3.45, 6.9, 43.82], [2.86, 5.93, 43.86], [2.83, 6.04, 41.99], [0.15, 0.53, 41.96], [-2.52, 8.63, 41.96], [-3.46, 6.9, 39.92], [2.86, 5.93, 39.91], [2.8, 6.07, 37.99], [0.16, 0.5, 37.93], [-2.49, 8.6, 37.93], [-3.45, 6.9, 35.96], [2.87, 5.92, 35.91], [2.8, 6.07, 33.99], [0.16, 0.5, 33.93], [-2.49, 8.6, 33.93], [-3.45, 6.9, 31.96], [2.87, 5.92, 31.91], [2.83, 6.04, 29.99], [0.16, 0.48, 29.97], [-2.5, 8.59, 29.95], [-3.42, 6.92, 27.78], [2.9, 5.84, 27.98], [2.79, 6.16, 26.05], [0.11, 0.46, 26.21], [-2.28, 8.6, 25.66], [-5.25, 3.31, 43.82], [1.06, 2.33, 43.86], [1.03, 2.44, 41.99], [1.95, 4.13, 41.96], [-4.31, 5.04, 41.96], [-5.25, 3.3, 39.92], [1.07, 2.33, 39.91], [1.01, 2.48, 37.99], [1.96, 4.09, 37.93], [-4.28, 5.01, 37.93], [-5.25, 3.3, 35.96], [1.07, 2.33, 35.91], [1.01, 2.48, 33.99], [1.96, 4.09, 33.93], [-4.28, 5.01, 33.93], [-5.25, 3.3, 31.96], [1.07, 2.33, 31.91], [1.06, 2.48, 29.97], [1.96, 4.09, 29.95], [-4.31, 5.03, 30.0], [-5.28, 3.29, 27.99], [-6.02, 5.86, 27.93], [0.93, 2.52, 26.01], [1.84, 4.07, 26.07], [-4.94, 5.27, 24.93], [0.14, 5.1, 43.82], [-0.73, 7.73, 43.86], [-0.77, 7.83, 41.99], [-3.45, 2.33, 41.96], [1.08, 6.84, 41.96], [0.14, 5.1, 39.92], [-0.73, 7.73, 39.91], [-0.79, 7.87, 37.99], [-3.44, 2.29, 37.93], [1.11, 6.8, 37.93], [0.14, 5.1, 35.96], [-0.73, 7.72, 35.91], [-0.79, 7.87, 33.99], [-3.44, 2.29, 33.93], [1.11, 6.8, 33.93], [0.14, 5.1, 31.96], [-0.73, 7.72, 31.91], [-0.8, 7.86, 29.96], [-3.46, 2.29, 29.92], [1.11, 6.79, 29.95], [0.18, 5.13, 27.97], [-0.8, 7.64, 27.93], [-0.51, 8.0, 26.0], [-3.42, 2.4, 26.38], [1.1, 6.88, 26.07], [-1.65, 1.51, 43.82], [-2.53, 4.13, 43.86], [-2.57, 4.24, 41.99], [-1.65, 5.93, 41.96], [-0.72, 3.24, 41.96], [-1.66, 1.51, 39.92], [-2.53, 4.13, 39.91], [-2.59, 4.28, 37.99], [-1.64, 5.89, 37.93], [-0.69, 3.21, 37.93], [-1.66, 1.5, 35.96], [-2.53, 4.13, 35.91], [-2.59, 4.28, 33.99], [-1.64, 5.89, 33.93], [-0.69, 3.21, 33.93], [-1.66, 1.5, 31.96], [-2.53, 4.13, 31.91], [-2.6, 4.32, 29.97], [-1.65, 5.91, 29.99], [-0.67, 3.23, 29.91], [-1.6, 1.47, 28.1], [-2.65, 4.34, 27.95], [-2.38, 4.05, 26.05], [-2.04, 5.76, 25.48], [-0.79, 3.29, 26.32]], "relaxed_positions_A": [[-1.82, 3.6, 6.54], [-1.81, 5.4, 7.48], [-3.61, 5.4, 8.42], [-1.81, 3.6, 9.15], [-3.61, 3.6, 10.12], [-3.6, 5.4, 11.13], [-1.8, 3.6, 11.73], [-1.8, 5.39, 12.74], [-3.6, 5.39, 13.78], [-1.8, 3.6, 14.3], [-3.6, 3.6, 15.34], [-3.6, 5.39, 16.39], [-1.8, 3.6, 16.9], [-1.8, 5.39, 17.95], [-3.6, 5.38, 19.03], [-1.82, 3.57, 19.42], [-3.55, 3.54, 20.53], [-3.83, 5.19, 21.71], [-1.74, 3.54, 21.93], [-1.71, 5.2, 23.33], [-2.65, 3.56, 24.21], [-1.82, 7.2, 6.54], [-1.81, 9.0, 7.48], [-3.61, 9.0, 8.42], [-1.81, 7.2, 9.15], [-3.61, 7.19, 10.12], [-3.6, 8.99, 11.13], [-1.8, 7.19, 11.73], [-1.8, 8.99, 12.74], [-3.6, 8.99, 13.78], [-1.8, 7.19, 14.3], [-3.6, 7.19, 15.34], [-3.6, 8.99, 16.39], [-1.8, 7.19, 16.9], [-1.8, 8.99, 17.95], [-3.59, 9.05, 18.94], [-1.85, 7.18, 19.68], [-3.66, 7.01, 20.68], [-3.78, 8.87, 21.55], [-2.3, 7.05, 22.6], [-2.14, 8.81, 23.51], [-4.08, 9.33, 24.17], [-5.41, 3.6, 6.54], [-5.41, 5.4, 7.48], [-0.02, 1.81, 8.42], [-5.41, 3.6, 9.15], [3.58, 7.19, 10.12], [-0.01, 1.8, 11.13], [-5.4, 3.6, 11.73], [-5.39, 5.39, 12.74], [-0.0, 1.8, 13.78], [-5.39, 3.6, 14.3], [0.0, 0.0, 15.34], [-0.0, 1.8, 16.39], [-5.39, 3.6, 16.9], [-5.39, 5.39, 17.95], [0.01, 1.86, 18.94], [-5.39, 3.58, 19.59], [-3.61, 10.64, 20.57], [-0.02, 1.7, 21.47], [-5.69, 3.36, 22.45], [-5.67, 5.26, 23.07], [-0.21, 2.0, 24.09], [1.78, 3.6, 6.54], [1.78, 5.4, 7.48], [-0.02, 5.4, 8.42], [1.78, 3.6, 9.15], [-0.02, 3.6, 10.12], [-0.01, 5.4, 11.13], [1.8, 3.6, 11.73], [1.8, 5.39, 12.74], [-0.0, 5.39, 13.78], [-5.39, 7.19, 14.3], [-0.0, 3.6, 15.34], [-0.0, 5.39, 16.39], [-5.39, 7.19, 16.9], [1.8, 5.39, 17.95], [-0.01, 5.41, 18.96], [1.82, 3.61, 19.53], [-0.04, 3.53, 20.5], [-0.16, 5.45, 21.52], [1.66, 3.51, 22.12], [1.59, 5.37, 22.92], [0.07, 5.01, 24.07], [1.78, 7.2, 6.54], [-1.81, 1.8, 7.48], [-3.61, 1.81, 8.42], [1.78, 7.2, 9.15], [-0.02, 7.19, 10.12], [-0.01, 8.99, 11.13], [1.8, 7.19, 11.73], [-1.8, 1.8, 12.74], [-3.6, 1.8, 13.78], [1.8, 7.19, 14.3], [-0.0, 7.19, 15.34], [-3.6, 1.8, 16.39], [1.8, 7.19, 16.9], [-1.8, 1.8, 17.95], [-0.01, 8.94, 18.98], [1.81, 7.2, 19.49], [0.05, 7.23, 20.51], [-0.12, 8.99, 21.58], [1.69, 7.22, 22.09], [-1.99, 1.89, 23.12], [-0.18, 8.25, 24.09], [-3.41, 6.85, 43.73], [2.91, 5.88, 43.79], [2.87, 5.99, 41.89], [0.19, 0.48, 41.88], [-2.47, 8.59, 41.88], [-3.41, 6.85, 39.84], [2.91, 5.88, 39.86], [2.86, 6.02, 37.89], [0.19, 0.46, 37.88], [-2.45, 8.57, 37.88], [-3.41, 6.85, 35.89], [2.91, 5.88, 35.9], [2.86, 6.03, 33.93], [0.19, 0.46, 33.91], [-2.45, 8.57, 33.92], [-3.41, 6.85, 31.94], [2.91, 5.86, 31.94], [2.87, 6.0, 29.98], [0.19, 0.44, 29.98], [-2.46, 8.56, 29.95], [-3.37, 6.88, 27.79], [2.94, 5.81, 28.0], [2.83, 6.12, 26.05], [0.16, 0.42, 26.21], [-2.24, 8.56, 25.66], [-5.21, 3.25, 43.73], [1.11, 2.28, 43.78], [1.07, 2.39, 41.89], [1.99, 4.08, 41.88], [-4.27, 4.99, 41.88], [-5.21, 3.25, 39.84], [1.11, 2.28, 39.86], [1.06, 2.42, 37.88], [1.98, 4.06, 37.88], [-4.25, 4.97, 37.88], [-5.21, 3.25, 35.89], [1.11, 2.28, 35.9], [1.06, 2.43, 33.92], [1.98, 4.05, 33.92], [-4.25, 4.97, 33.91], [-5.2, 3.25, 31.94], [1.1, 2.3, 31.92], [1.1, 2.44, 29.95], [2.0, 4.05, 29.95], [-4.27, 4.99, 30.0], [-5.24, 3.24, 27.99], [-5.98, 5.82, 27.93], [0.96, 2.49, 25.99], [1.88, 4.03, 26.07], [-4.91, 5.24, 24.91], [0.19, 5.05, 43.73], [-0.69, 7.68, 43.78], [-0.72, 7.79, 41.89], [-3.41, 2.28, 41.88], [1.13, 6.79, 41.88], [0.19, 5.05, 39.84], [-0.69, 7.68, 39.86], [-0.74, 7.82, 37.88], [-3.41, 2.26, 37.88], [1.14, 6.77, 37.88], [0.18, 5.05, 35.89], [-0.68, 7.67, 35.9], [-0.74, 7.82, 33.91], [-3.41, 2.26, 33.92], [1.15, 6.77, 33.91], [0.18, 5.05, 31.93], [-0.68, 7.69, 31.94], [-0.75, 7.82, 29.93], [-3.42, 2.26, 29.92], [1.15, 6.76, 29.96], [0.22, 5.09, 27.97], [-0.75, 7.61, 27.96], [-0.47, 7.97, 25.97], [-3.39, 2.36, 26.38], [1.15, 6.84, 26.07], [-1.61, 1.45, 43.73], [-2.49, 4.08, 43.78], [-2.52, 4.19, 41.89], [-1.61, 5.88, 41.88], [-0.67, 3.19, 41.88], [-1.61, 1.45, 39.84], [-2.49, 4.08, 39.86], [-2.53, 4.22, 37.89], [-1.61, 5.85, 37.88], [-0.65, 3.18, 37.88], [-1.61, 1.46, 35.9], [-2.49, 4.08, 35.9], [-2.54, 4.22, 33.92], [-1.61, 5.85, 33.91], [-0.65, 3.17, 33.92], [-1.61, 1.47, 31.92], [-2.48, 4.07, 31.93], [-2.55, 4.28, 29.95], [-1.62, 5.87, 29.99], [-0.63, 3.19, 29.89], [-1.56, 1.42, 28.09], [-2.61, 4.3, 27.96], [-2.35, 4.01, 26.04], [-2.01, 5.72, 25.48], [-0.76, 3.27, 26.32]], "largest_force_eV_per_A": 0.031}, "notes_on_the_results": {"warnings": ["The joined cell has rearranged, moving an atom of O in ZrO₂ by 2.1 Å and an atom of O in BaTiO₃ by 1.2 Å, and another search could end elsewhere.", "The film is thin, and has vacuum above it, so one under an electrode could keep more polarisation. Where the cell is wide enough, it may have lost its field by splitting into columns that are polarised in opposite directions, in a pattern that depends on the cell and can differ between the joined cell and the film alone. The comparison with measurements had nearly rigid films, and doesn't test a freed one.", "The pairs of endings were ranked with nearly rigid films, and another could come first if its film were freed too. The standard errors don't allow for that, or for a tie."]}, "run_times": ["structure search with the learned potential PET-MAD and D3 (205 atoms): 502 s on 16 vCPUs (Intel Xeon).", "r²SCAN+rVV10 potentials and edges of a bulk crystal in our DFT code, 2 runs (5 to 6 atoms): 4 to 7 s each on 16 vCPUs (AMD EPYC, Intel Xeon).", "HSE06 band edges of a bulk crystal in our DFT code, 2 runs (5 to 6 atoms): 6 to 14 s each on 16 vCPUs (AMD EPYC, Intel Xeon).", "r²SCAN+rVV10 relaxation of a slab in our DFT code, 4 runs (100 to 205 atoms): 77 to 594 s each on 16 vCPUs (AMD EPYC).", "r²SCAN+rVV10 single point of a slab in our DFT code, 3 runs (100 to 205 atoms): 77 to 409 s each on 16 vCPUs (AMD EPYC, Intel Xeon).", "r²SCAN+rVV10 relaxation of a slab in our DFT code (100 atoms): 1,251 s on 16 vCPUs (AMD EPYC).", "r²SCAN+rVV10 single point of a slab in our DFT code (100 atoms): 786 s on 16 vCPUs (Intel Xeon).", "r²SCAN+rVV10 single point of a slab in our DFT code (205 atoms): 198 s on 60 vCPUs (Intel Xeon).", "r²SCAN+rVV10 single point of a slab in our DFT code, 2 runs (205 atoms): 199 to 575 s each on 32 vCPUs (Intel Xeon).", "r²SCAN+rVV10 single point of a slab in our DFT code, 3 runs (100 to 105 atoms): 69 to 103 s each on 16 vCPUs (AMD EPYC, Intel Xeon).", "potentials and band edges of a bulk crystal in our DFT code, in r²SCAN+rVV10, 2 runs (5 to 6 atoms): 7 to 9 s each on 16 vCPUs (AMD EPYC).", "r²SCAN+rVV10 relaxation of a slab in our DFT code, by its own optimiser, 2 runs (100 to 205 atoms): 103 to 301 s each on 32 vCPUs (Intel Xeon).", "HSE06 band edges of ZrO₂, at listed points and over the zone, in our DFT code (6 atoms): 6 s on 16 vCPUs (Intel Xeon).", "HSE06 band edges of BaTiO₃, at listed points and over the zone, in our DFT code (5 atoms): 11 s on 16 vCPUs (AMD EPYC)."]}